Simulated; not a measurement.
{"property": "nucleation of a metal on a surface: a small cluster, flat against heaped", "metal": "Ti", "atoms": 3, "substrate": "bare TiN(100)", "series": ["Ti clusters on bare TiN(100), by the number of atoms", "Clusters of 3 atoms on bare TiN(100), by the metal", "Clusters of 3 Ti atoms, by the substrate"], "slab": "The slab was cut from the bulk crystal, with 4 atomic layers. The lowest 2 are held at the bulk's places. Its cell has 104 atoms. ", "method": "Plane-wave PAW DFT, with a dipole correction, a 3×3 k-mesh and 0.15 eV of Gaussian smearing, from which the energies are extrapolated to none. r²SCAN+rVV10 (cutoff 510 eV) chose the structures. RPBE (510 eV) and PBEsol (510 eV) relaxed those again wherever they give a value, with no wider search. All are on r²SCAN+rVV10's lattice. In the DFT code each final energy had a search for lower electronic states with collinear spins, which doesn't try every magnetic order. There is no spin–orbit, zero-point or thermal term, and no vibrations were calculated. The free atom is in each method's lowest state, which needn't be the real atom's.", "search": "The learned potentials PET-MAD-S v1.6.0 and PET-OMat-S v1.0.0 (with D3) and a third one relaxed 390 random, grown and altered starts, and any that split or came within 4.3 Å of its periodic image was dropped. r²SCAN+rVV10 at 450 eV on a 2×2 k-mesh shifted off Γ began to relax 14 of their low structures, and went on with 6, of which 2 had the full settings. A potential also chose some of the relaxations' steps, but every structure here ends on DFT's own forces (at most 0.06 eV/Å, or 0.08 in the other relaxed methods).", "definitions": "A cluster is heaped if an atom sits on top of others, or stands over 1.2 Å above one and clearly further from the slab, so an upright one counts. Any other is called flat, and can be tilted, puckered or even three-dimensional. Either may be a saddle. One under which a bond of the slab has parted counts apart, as reacted. Reactions, alloying and defects weren't searched for. But for their difference, the energies are of the lower of flat and heaped, and a positive binding is a gain.", "known_errors": "This method missed our own marks against measurements. In r²SCAN+rVV10, dimers' binding on metals had a median error of 47% (0.09 eV; always guessing the measured median gives 34%), too strong in 6 of 14, with the right sign in 10 of 11 changes over 0.1 eV. Lone atoms' binding, nearly all on metals, had a median error of 26% (0.53 eV; always guessing the measured median gives 15%), too strong in 21 of 26, with the right sign in 48 of 62 changes over 0.1 eV. Whether the flat cluster of six is the lower gave the observed wetting in 50 of 59 pairs, and wrongly said 'wets' in 9 and 'does not wet' in 0, while guessing that metals alone are wetted gets 50. No nitride, silica or passivated face was among these. A search of twice the effort from another seed, on 25 random pairs of this sort, ended over 0.1 eV lower for 8 of 129 structures and as much higher for 1 (by at most 1.2 eV, or 11% of that one's binding against free atoms). It found 6 forms that the first hadn't, and missed 3. With a denser mesh (and a metal one layer thicker) or a wider sheet, the binding per atom of 12 clusters of four against free atoms moved by at most 0.09 eV (2%). Heaped less flat moved by at most 0.11 eV (10% of its mean size), but for one case whose new search missed the lowest heap, by 2.0 eV.", "energies_eV": {"binding per atom, against lone adatoms": {"r²SCAN+rVV10": 0.88, "RPBE": 0.93, "PBEsol": 1.04}, "binding of the last atom, against a lone adatom": {"r²SCAN+rVV10": 1.32, "RPBE": 1.36, "PBEsol": 1.51}, "energy per atom over the bulk metal": {"r²SCAN+rVV10": 1.29, "RPBE": 1.42, "PBEsol": 1.34}, "binding per atom, against free atoms": {"r²SCAN+rVV10": 3.59, "RPBE": 3.39, "PBEsol": 4.48}}, "agreement_on_the_sign": {"binding per atom, against lone adatoms": "all 3 methods agree"}, "changes_of_form": ["The methods' values for the flat cluster are of unlike magnetic states, whose atoms' moments sum to 3.2 μB in r²SCAN+rVV10, 1.8 μB in RPBE and 0.0 μB in PBEsol."], "forms_not_found": {"heaped": "Of the heaped structures that r²SCAN+rVV10 followed, 3 became flat."}, "structures_in_r²SCAN+rVV10": {"surface_cell_ang": [[10.77, 0.0], [0.0, 10.77]], "flat": {"shape": "planar", "raised_atoms": 0, "distances_between_neighbours_ang": [2.54, 2.54, 3.38], "each_atom's_nearest_in_the_slab_ang": ["N 1.97", "N 1.94", "N 1.97"], "heights_over_the_clean_slab's_highest_atom_but_H_ang": [1.96, 1.88, 1.96], "largest_move_of_a_slab_atom_but_H_ang": 0.15, "bader_charge_e": 1.11, "atoms'_Hirshfeld_moments_muB": [1.2, 0.9, 1.2], "moment_of_the_cell_muB": 2.9, "work_function_eV": 3.06, "binding_within_the_cluster_lifted_off_and_frozen_eV": 3.1, "binding_of_that_frozen_cluster_to_the_slab_eV": 7.67, "distance_to_its_periodic_image_ang": 7.5, "atoms_from_its_middle_ang": ["Ti -1.78 0.29 0.03", "Ti 0.25 -1.24 -0.05", "Ti 1.53 0.95 0.03"], "nearest_slab_atoms_ang": ["N 0.28 -1.38 -1.99", "N 1.93 1.13 -1.90", "N -2.21 0.31 -1.90", "Ti -0.16 0.82 -2.05", "Ti -1.87 -1.85 -1.99", "Ti 2.44 -0.99 -1.99", "Ti 0.70 -3.50 -2.04", "Ti -2.66 2.44 -2.04", "Ti 1.52 3.28 -2.04", "Ti -4.33 -0.13 -2.06", "Ti 4.05 1.57 -2.06"]}}, "lone_adatom": {"binding_against_the_free_atom_eV": {"r²SCAN+rVV10": 2.71, "RPBE": 2.46, "PBEsol": 3.44}, "in_r²SCAN+rVV10": {"each_atom's_nearest_in_the_slab_ang": ["N 1.90"], "heights_over_the_clean_slab's_highest_atom_but_H_ang": [1.88], "largest_move_of_a_slab_atom_but_H_ang": 0.11, "bader_charge_e": 0.38, "atoms'_Hirshfeld_moments_muB": [1.3], "moment_of_the_cell_muB": 1.8, "work_function_eV": 2.78}}, "free_atom's_unpaired_electrons": {"r²SCAN+rVV10": 4.0, "RPBE": 3.7, "PBEsol": 4.0}, "bulk_metal_cohesive_energy_eV": {"r²SCAN+rVV10": 4.88, "RPBE": 4.81, "PBEsol": 5.82}, "clean_slab_in_r²SCAN+rVV10": {"work_function_eV": 2.77}, "other_runs": "Those of the lone adatom, the clean slab and the other references are in this pair's record of two atoms, and each smaller cluster's in its own.", "run_times": ["relaxations with a learned potential, and not DFT, 3 runs (107 atoms): 1 to 13 s each on one shared H100.", "search for a cluster's structures on the learned potential PET-MAD-S v1.6.0 (107 atoms): 284 s on 8 vCPUs (Intel Xeon).", "search for a cluster's structures on the learned potential PET-OMat-S v1.0.0 (107 atoms): 364 s on 8 vCPUs (Intel Xeon).", "r²SCAN+rVV10 points of a first look at a cluster, in the DFT code, 3 runs (107 atoms): 165 to 323 s each on 16 vCPUs (AMD EPYC, Intel Xeon).", "r²SCAN+rVV10 points of a first look at a cluster (first steps chosen on PET-MAD-S v1.6.0, corrected to them), in the DFT code, 3 runs (107 atoms): 213 to 398 s each on 16 vCPUs (AMD EPYC, Intel Xeon).", "r²SCAN+rVV10 points of a first look at a cluster (first steps chosen on PET-OMat-S v1.0.0, corrected to them), in the DFT code, 8 runs (107 atoms): 185 to 393 s each on 16 vCPUs (AMD EPYC, Intel Xeon).", "r²SCAN+rVV10 points that relax a cluster (first steps chosen on PET-OMat-S v1.0.0, corrected to them), in the DFT code, 3 runs (107 atoms): 699 to 4,604 s each on 16 vCPUs (AMD EPYC, Intel Xeon).", "r²SCAN+rVV10 points that relax a cluster (first steps chosen on PET-MAD-S v1.6.0, corrected to them), in the DFT code (107 atoms): 331 s on 16 vCPUs (Intel Xeon).", "r²SCAN+rVV10 points that relax a cluster, with the search for lower states (first steps chosen on PET-MAD-S v1.6.0, corrected to them), in the DFT code (107 atoms): 1,261 s on 32 vCPUs (AMD EPYC).", "r²SCAN+rVV10 points that relax a cluster, with the search for lower states (first steps chosen on PET-OMat-S v1.0.0, corrected to them), in the DFT code (107 atoms): 560 s on 32 vCPUs (AMD EPYC).", "RPBE points that relax a cluster, with the search for lower states (first steps chosen on PET-MAD-S v1.6.0, corrected to them), in the DFT code (107 atoms): 833 s on 32 vCPUs (Intel Xeon).", "PBEsol points that relax a cluster, with the search for lower states (first steps chosen on PET-MAD-S v1.6.0, corrected to them), in the DFT code (107 atoms): 4,098 s on 32 vCPUs (Intel Xeon).", "r²SCAN+rVV10 single points of a cluster lifted off its slab, with the search for lower states, in the DFT code (3 atoms): 268 s on 8 vCPUs (AMD EPYC)."]}